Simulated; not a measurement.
{"material": "Imma BaPbO₃(110) on I4₁/amd CaCrO₄(110)", "family": "junctions of semiconductors and insulators", "design": {"substrate": "CaCrO4", "film": "BaPbO3", "fit": 1}, "method": "One abrupt interface between two stoichiometric slabs in vacuum, at 0 K, with the film strained to the substrate. Indices are on the axes of each space group's standard setting. Each crystal was relaxed beforehand in r²SCAN+rVV10 in VASP. The learned potential PET-MAD ranked its faces and endings, and with D3 chose the arrangement, and but for magnetic metals and some other magnets set the film's thinning and inner displacements and each slab's far face, which DFT holds as they are. r²SCAN+rVV10 in our DFT code (PAW, 480 eV, dipole correction) relaxed up to 6 Å on each side of the interface, and the same atoms of each slab alone, for up to three pairs of endings. The values are those of the pair with the highest work of separation less the cost of its two cuts, which is the potential's less what the bare slabs gain in DFT. Band edges are those of the unstrained bulk crystals in HSE06, plus any spin–orbit shift from r²SCAN in VASP, lined up by the atoms' potentials in each slab's middle, and followed to the interface along any field there.", "check_against_measurements": {"summary": "The valence offsets were compared with published measurements on 103 pairs, whatever face was measured, and the conduction offsets on 40, many of them derived from measured gaps. They were 0.91 and 0.93 eV off (root mean square). Half of the valence offsets were within 0.38 eV, but 19 missed by over 1 eV, and the worst by 3.9 eV. Sorted afterwards, those with a face that is said to be made neutral by a partly filled plane, or with a warning of a field, did no better than predicting no change, and those with a gap of over 6 eV were about 1.2 eV off. The work and the dipole are unchecked. About a fifth of the library was added after this comparison: most of its magnets, ordered alloys and semimetals, every crystal of over 24 atoms, and those with Pr, Nd or a noble gas.", "properties": {"valence offset": {"bar": "missed, with a mean error in a change of 0.92 eV, against a bar of 0.35 and 1.76 for predicting no change", "least_change_taken_as_resolved": "0.95 eV"}, "conduction offset": {"bar": "missed, with a mean error in a change of 0.70 eV, against a bar of 0.35 and 1.42 for predicting no change", "least_change_taken_as_resolved": "0.95 eV"}}}, "known_limit": "Our DFT code often warns that a k-mesh, which is shifted off Γ, lacks the crystal's symmetry. For 107 bulk crystals with that warning, the HSE06 gaps were within 0.1 eV of VASP's. Its effect on the slabs is untested.", "warnings": ["Spin–orbit coupling may close or invert BaPbO₃'s gap, which these edges don't allow for, so they may be out by a few tenths of an eV.", "Nothing tests how far the two crystals would react in time, or whether this interface could be grown. Other faces, endings or oxygen contents can give very different values."], "caution": "Some of these results are doubtful; see the notes after them.", "substrate": {"formula": "CaCrO4", "space_group": "I4_1/amd", "lattice_lengths_A": [7.217, 7.217, 6.256], "face": "(110)", "cells_in_the_ending": 1, "outer_planes_before_relaxing": "O₂, CaCr at 0.9 Å, O₂ at 1.9 Å, O₂ at 2.6 Å", "on_the_relaxed_bare_face": "each element's outermost atom lies at a depth of 0.0 Å for O, 0.9 Å for Cr and 1.1 Å for Ca", "hse06_gap_eV": 3.56, "r2scan_rvv10_gap_without_spin_orbit_coupling_eV": 2.47, "spin_orbit_coupling_included": false, "bare_ionisation_energy_eV": 8.55, "bare_electron_affinity_eV": 4.99}, "film": {"formula": "BaPbO3", "space_group": "Imma", "lattice_lengths_A": [6.028, 8.507, 6.11], "face": "(110)", "cells_in_the_ending": 2, "outer_planes_before_relaxing": "BaO₃, Pb₂ at 1.2 Å, Ba₂O₄ at 2.4 Å, O₂ at 2.6 Å", "on_the_relaxed_bare_face": "each element's outermost atom lies at a depth of 0.0 Å for Ba, 0.2 Å for O and 1.3 Å for Pb", "note": "The lattice lengths are the unstrained crystal's, and the bare levels the strained film's.", "hse06_gap_eV": 0.52, "r2scan_rvv10_gap_without_spin_orbit_coupling_eV": 0.3, "spin_orbit_coupling_included": true, "bare_ionisation_energy_eV": 5.88, "bare_electron_affinity_eV": 5.37}, "fit": "2 cells of BaPbO₃(110) on 2 of CaCrO₄(110), with [001] along [001], in 63.9 Å² and 186 atoms; the film is strained by +2.4% and −2.1% in the plane and +0.0% along its normal", "values": {"valence_offset_eV": 1.59, "conduction_offset_eV": -1.45, "work_of_separation_J_per_m2": 0.83, "shortest_distance_across_A": 2.2, "interface_dipole_eV": -1.08, "alignment": "straddling (type I), with the lower conduction edge in BaPbO₃ and the higher valence edge in BaPbO₃"}, "standard_errors": {}, "definitions": {"valence_offset_eV": "The film's valence edge less the substrate's.", "conduction_offset_eV": "The film's conduction edge less the substrate's.", "work_of_separation_J_per_m2": "The energy to part the interface into two relaxed slabs, with the film still strained.", "shortest_distance_across_A": "The shortest distance between an atom of the substrate and one of the film.", "interface_dipole_eV": "How far joining raises the film's levels against the substrate's, from where a common vacuum level puts them."}, "search": ["the learned potential PET-MAD, with D3's dispersion, relaxed 32 placings, and has a work of separation of 0.81 J/m² for this one", "CaCrO₄ ends, before relaxing and in one cell of its face, in O₂, CaCr at 0.9 Å, O₂ at 1.9 Å, O₂ at 2.6 Å", "BaPbO₃(110) is made neutral by a partly filled outer plane, and ends, before relaxing and in 2 cells of its face, in BaO₃, Pb₂ at 1.2 Å, Ba₂O₄ at 2.4 Å, O₂ at 2.6 Å"], "other_endings": [], "bonding": "shortest distance across 2.20 Å (O–Ca, the film's atom first); contacts within 1.17 times their covalent radii and 0.7 Å of both atoms' shortest: O–Ca 3.1 per nm² at 2.20–2.23 Å, Pb–O 1.6 per nm² at 2.39 Å, Ba–O 4.7 per nm² at 2.97–3.11 Å", "structure": {"cell_A": [[3.269, 5.334, 0.0], [-8.702, 5.334, 0.0], [0.0, 0.0, 56.0]], "symbols": "O O Ca Cr O O O O Ca Cr O O O O Ca Cr O O O O Ca Cr O O O O Ca Cr O O O O Ca Cr O O O O Ca Cr O O O O Ca Cr O O O O Ca Cr O O O O Ca Cr O O O O Ca Cr O O O O Ca Cr O O O O Ca Cr O O O O Ca Cr O O O O Ca Cr O O O O Ca Cr O O Ba O O O Pb Pb O O Ba O Ba O O O Pb Pb O O Ba O Ba O O O Pb Pb O O Ba O Ba O O O Pb Pb O O Ba O Ba O O O Pb Pb O O Ba O Ba O O O Pb Pb O O Ba O Ba O O O Pb Pb O O Ba O Ba O O O Pb Pb O O Ba O Ba O O O Pb Pb O O O Ba", "substrate_atoms": 96, "positions_from_the_learned_potential_A": [[-3.94, 6.65, 6.51], [-1.49, 4.01, 6.5], [0.27, 5.33, 7.58], [-1.36, 2.66, 7.41], [-5.44, 7.68, 8.32], [-0.01, 2.98, 8.33], [-7.39, 5.69, 9.1], [1.95, 4.98, 9.11], [1.63, 2.67, 9.98], [3.27, 5.33, 10.02], [-0.25, 1.33, 10.94], [-5.18, 9.34, 10.93], [0.54, 4.01, 11.63], [-5.97, 6.66, 11.62], [-1.36, 2.67, 12.55], [-5.71, 5.33, 12.55], [-1.04, 4.96, 13.47], [-4.39, 5.71, 13.47], [-5.75, 8.38, 14.17], [0.32, 2.29, 14.17], [0.0, 0.0, 15.1], [-7.07, 8.0, 15.1], [1.37, 4.01, 16.02], [-6.81, 6.66, 16.02], [-3.81, 6.66, 16.72], [-1.62, 4.01, 16.72], [0.28, 5.33, 17.65], [-1.36, 2.67, 17.65], [-5.39, 7.62, 18.58], [-0.04, 3.04, 18.58], [-7.39, 5.71, 19.28], [1.95, 4.96, 19.28], [1.63, 2.67, 20.2], [0.0, 0.0, 20.2], [-0.27, 1.32, 21.14], [-5.18, 9.33, 21.11], [0.54, 3.99, 21.95], [-5.98, 6.68, 21.75], [-1.36, 2.65, 22.87], [-5.7, 5.34, 22.63], [-0.99, 4.92, 23.83], [-4.35, 5.7, 23.49], [-5.71, 8.32, 24.28], [0.3, 2.1, 24.58], [-5.28, 10.45, 25.3], [-6.92, 7.77, 25.28], [1.55, 3.62, 26.37], [-6.46, 6.46, 26.06], [-1.22, 1.31, 6.51], [-4.21, 9.34, 6.5], [-5.71, 5.33, 7.58], [-4.08, 8.0, 7.41], [-2.72, 2.35, 8.32], [-2.73, 8.31, 8.33], [-1.41, 5.69, 9.1], [-4.03, 4.98, 9.11], [-1.08, 8.0, 9.98], [-2.72, 5.33, 10.02], [-2.97, 6.66, 10.94], [-2.46, 4.0, 10.93], [-5.45, 4.01, 11.63], [0.01, 6.66, 11.62], [-4.07, 8.0, 12.55], [0.28, 5.33, 12.55], [-7.03, 4.96, 13.47], [1.59, 5.71, 13.47], [-3.03, 3.04, 14.17], [-2.4, 7.62, 14.17], [-2.72, 5.33, 15.1], [-1.08, 8.0, 15.1], [-4.61, 4.01, 16.02], [-0.82, 6.66, 16.02], [-1.1, 1.32, 16.72], [-4.34, 9.35, 16.72], [-5.71, 5.33, 17.65], [-4.07, 8.0, 17.65], [-2.68, 2.29, 18.58], [-2.76, 8.38, 18.58], [-1.4, 5.71, 19.28], [-4.03, 4.96, 19.28], [-1.08, 8.0, 20.2], [-2.72, 5.33, 20.2], [-2.97, 6.68, 21.09], [-2.45, 4.02, 21.16], [-5.48, 4.03, 21.69], [0.01, 6.66, 21.98], [-4.07, 8.01, 22.64], [0.29, 5.31, 22.88], [-6.97, 4.96, 23.58], [1.6, 5.67, 23.79], [-2.97, 3.12, 24.72], [-2.34, 7.68, 24.18], [-2.79, 5.56, 25.19], [-4.54, 2.95, 25.29], [-4.99, 4.4, 25.85], [-1.32, 7.28, 26.54], [-4.56, 7.91, 49.5], [-6.07, 5.88, 49.36], [2.86, 4.74, 48.95], [-2.67, 6.21, 49.2], [-1.19, 6.37, 47.88], [-7.72, 6.04, 48.19], [-5.24, 7.46, 47.06], [0.67, 6.79, 47.16], [1.74, 4.35, 46.63], [-2.07, 7.78, 46.59], [-4.4, 4.9, 47.0], [0.29, 2.23, 46.91], [-7.16, 4.87, 46.49], [-1.64, 4.68, 46.62], [-3.97, 8.2, 45.59], [-1.43, 2.76, 45.67], [-4.01, 6.16, 44.62], [-1.24, 0.89, 44.6], [-1.2, 6.31, 44.29], [-5.71, 8.66, 44.33], [-7.14, 6.38, 44.31], [-3.0, 3.22, 44.3], [-6.06, 3.75, 44.05], [0.02, 3.76, 44.28], [1.73, 4.57, 43.14], [-4.25, 4.57, 43.14], [-2.49, 5.33, 42.1], [-8.48, 5.33, 42.1], [-4.06, 8.14, 41.91], [0.52, 5.84, 41.9], [-1.34, 2.8, 41.91], [-5.46, 5.84, 41.9], [-4.55, 2.93, 41.71], [1.43, 2.93, 41.71], [-1.17, 6.34, 40.68], [-7.15, 6.34, 40.68], [-1.05, 4.42, 39.64], [-7.03, 4.42, 39.64], [1.73, 4.55, 39.45], [-2.85, 6.84, 39.44], [-4.26, 4.55, 39.45], [-0.13, 1.51, 39.44], [-3.11, 2.02, 39.26], [-5.82, 7.36, 39.26], [-4.06, 8.12, 38.22], [-1.35, 2.78, 38.22], [0.42, 3.55, 37.19], [-5.57, 3.55, 37.19], [-1.15, 6.35, 36.99], [-5.27, 9.39, 36.99], [-7.14, 6.35, 36.99], [-2.55, 4.06, 36.99], [-1.64, 1.14, 36.8], [-4.36, 6.48, 36.8], [1.74, 4.56, 35.76], [-4.24, 4.56, 35.76], [-6.84, 7.97, 34.73], [-4.12, 2.64, 34.73], [-4.07, 8.1, 34.53], [0.06, 5.06, 34.52], [-1.35, 2.76, 34.53], [-5.92, 5.06, 34.52], [-0.2, 0.24, 34.34], [-2.91, 5.57, 34.34], [-1.15, 6.33, 33.3], [-7.14, 6.33, 33.3], [-5.36, 7.14, 32.32], [-2.68, 1.88, 32.38], [1.76, 4.53, 32.18], [-2.38, 7.57, 31.96], [-4.24, 4.53, 32.13], [0.34, 2.29, 32.15], [-7.33, 4.68, 31.81], [-1.4, 4.72, 31.79], [-4.1, 8.08, 30.79], [-1.36, 2.75, 30.87], [-4.14, 6.11, 29.84], [-1.2, 0.77, 30.12], [-1.29, 6.22, 29.45], [-5.87, 8.6, 29.71], [-7.21, 6.31, 29.61], [-3.1, 3.15, 29.63], [-6.07, 3.73, 29.15], [0.01, 3.49, 29.28], [1.78, 4.67, 28.52], [-4.3, 4.47, 28.47], [-2.71, 4.96, 27.33], [0.08, 0.29, 27.44], [0.43, 5.87, 27.58], [-1.35, 2.62, 27.16]], "relaxed_positions_A": [[-3.94, 6.65, 6.51], [-1.49, 4.01, 6.5], [0.27, 5.33, 7.58], [-1.36, 2.66, 7.41], [-5.44, 7.68, 8.32], [-0.01, 2.98, 8.33], [-7.39, 5.69, 9.1], [1.95, 4.98, 9.11], [1.63, 2.67, 9.98], [3.27, 5.33, 10.02], [-0.25, 1.33, 10.94], [-5.18, 9.34, 10.93], [0.54, 4.01, 11.63], [-5.97, 6.66, 11.62], [-1.36, 2.67, 12.55], [-5.71, 5.33, 12.55], [-1.04, 4.96, 13.47], [-4.39, 5.71, 13.47], [-5.75, 8.38, 14.17], [0.32, 2.29, 14.17], [0.0, 0.0, 15.1], [-7.07, 8.0, 15.1], [1.37, 4.01, 16.02], [-6.81, 6.66, 16.02], [-3.81, 6.66, 16.72], [-1.62, 4.01, 16.72], [0.28, 5.33, 17.65], [-1.36, 2.67, 17.65], [-5.39, 7.62, 18.58], [-0.04, 3.04, 18.58], [-7.39, 5.71, 19.28], [1.95, 4.96, 19.28], [1.63, 2.67, 20.2], [0.0, 0.0, 20.2], [-0.27, 1.32, 21.14], [-5.18, 9.33, 21.1], [0.54, 3.99, 21.94], [-5.98, 6.68, 21.74], [-1.36, 2.65, 22.88], [-5.69, 5.34, 22.62], [-0.99, 4.92, 23.83], [-4.35, 5.69, 23.48], [-5.72, 8.32, 24.26], [0.3, 2.1, 24.58], [-5.25, 10.43, 25.33], [-6.91, 7.76, 25.27], [1.59, 3.62, 26.38], [-6.44, 6.45, 26.03], [-1.22, 1.31, 6.51], [-4.21, 9.34, 6.5], [-5.71, 5.33, 7.58], [-4.08, 8.0, 7.41], [-2.72, 2.35, 8.32], [-2.73, 8.31, 8.33], [-1.41, 5.69, 9.1], [-4.03, 4.98, 9.11], [-1.08, 8.0, 9.98], [-2.72, 5.33, 10.02], [-2.97, 6.66, 10.94], [-2.46, 4.0, 10.93], [-5.45, 4.01, 11.63], [0.01, 6.66, 11.62], [-4.07, 8.0, 12.55], [0.28, 5.33, 12.55], [-7.03, 4.96, 13.47], [1.59, 5.71, 13.47], [-3.03, 3.04, 14.17], [-2.4, 7.62, 14.17], [-2.72, 5.33, 15.1], [-1.08, 8.0, 15.1], [-4.61, 4.01, 16.02], [-0.82, 6.66, 16.02], [-1.1, 1.32, 16.72], [-4.34, 9.35, 16.72], [-5.71, 5.33, 17.65], [-4.07, 8.0, 17.65], [-2.68, 2.29, 18.58], [-2.76, 8.38, 18.58], [-1.4, 5.71, 19.28], [-4.03, 4.96, 19.28], [-1.08, 8.0, 20.2], [-2.72, 5.33, 20.2], [-2.97, 6.68, 21.09], [-2.45, 4.02, 21.15], [-5.48, 4.02, 21.68], [0.01, 6.66, 21.98], [-4.07, 8.01, 22.64], [0.29, 5.31, 22.88], [-6.97, 4.96, 23.57], [1.6, 5.67, 23.79], [-2.97, 3.11, 24.72], [-2.35, 7.67, 24.18], [-2.79, 5.56, 25.21], [-4.54, 2.95, 25.29], [-4.98, 4.4, 25.86], [-1.34, 7.27, 26.54], [-4.56, 7.91, 49.47], [-6.07, 5.89, 49.33], [2.86, 4.75, 48.93], [-2.66, 6.22, 49.18], [-1.18, 6.37, 47.85], [-7.72, 6.05, 48.16], [-5.24, 7.47, 47.04], [0.67, 6.8, 47.13], [1.74, 4.36, 46.6], [-2.07, 7.79, 46.57], [-4.4, 4.91, 46.97], [0.29, 2.24, 46.88], [-7.16, 4.88, 46.47], [-1.64, 4.69, 46.59], [-3.97, 8.21, 45.57], [-1.43, 2.76, 45.65], [-4.01, 6.17, 44.6], [-1.24, 0.89, 44.57], [-1.19, 6.32, 44.26], [-5.71, 8.67, 44.3], [-7.14, 6.39, 44.28], [-3.0, 3.23, 44.28], [-6.06, 3.76, 44.02], [0.02, 3.77, 44.26], [1.73, 4.57, 43.11], [-4.25, 4.57, 43.11], [-2.49, 5.34, 42.08], [-8.48, 5.34, 42.08], [-4.06, 8.14, 41.88], [0.52, 5.85, 41.88], [-1.34, 2.81, 41.88], [-5.46, 5.85, 41.88], [-4.55, 2.93, 41.69], [1.43, 2.93, 41.69], [-1.16, 6.35, 40.65], [-7.15, 6.35, 40.65], [-1.05, 4.43, 39.62], [-7.03, 4.43, 39.62], [1.73, 4.55, 39.42], [-2.85, 6.85, 39.42], [-4.26, 4.55, 39.42], [-0.13, 1.51, 39.42], [-3.11, 2.03, 39.23], [-5.82, 7.36, 39.23], [-4.06, 8.12, 38.19], [-1.34, 2.79, 38.19], [0.42, 3.56, 37.16], [-5.57, 3.56, 37.16], [-1.15, 6.36, 36.96], [-5.27, 9.4, 36.96], [-7.14, 6.36, 36.96], [-2.55, 4.06, 36.96], [-1.64, 1.15, 36.77], [-4.36, 6.48, 36.77], [1.74, 4.56, 35.73], [-4.24, 4.56, 35.73], [-6.84, 7.98, 34.7], [-4.12, 2.64, 34.7], [-4.06, 8.1, 34.51], [0.06, 5.06, 34.5], [-1.35, 2.77, 34.51], [-5.92, 5.06, 34.5], [-0.2, 0.25, 34.31], [-2.91, 5.58, 34.31], [-1.15, 6.34, 33.27], [-7.14, 6.34, 33.27], [-5.36, 7.15, 32.3], [-2.68, 1.86, 32.36], [1.75, 4.54, 32.15], [-2.39, 7.57, 31.94], [-4.24, 4.54, 32.12], [0.32, 2.29, 32.14], [-7.32, 4.68, 31.8], [-1.41, 4.71, 31.8], [-4.1, 8.09, 30.76], [-1.36, 2.76, 30.85], [-4.17, 6.12, 29.82], [-1.2, 0.79, 30.1], [-1.29, 6.21, 29.43], [-5.88, 8.63, 29.72], [-7.21, 6.33, 29.6], [-3.13, 3.16, 29.65], [-6.1, 3.73, 29.08], [-0.01, 3.5, 29.3], [1.78, 4.7, 28.5], [-4.31, 4.48, 28.47], [-2.7, 4.95, 27.35], [0.09, 0.32, 27.45], [0.41, 5.87, 27.55], [-1.36, 2.62, 27.17]], "largest_force_eV_per_A": 0.077}, "notes_on_the_results": {"warnings": ["BaPbO₃'s bare levels, and so the dipole, are those of its partly filled plane, and may be far from a real surface's. So may the line-up, where the crystals hardly bond."]}, "run_times": ["structure search with the learned potential PET-MAD and D3 (186 atoms): 556 s on 16 vCPUs (AMD EPYC).", "r²SCAN+rVV10 potentials and edges of a bulk crystal in our DFT code, 2 runs (10 to 12 atoms): 6 to 17 s each on 16 vCPUs (AMD EPYC, Intel Xeon).", "HSE06 band edges of a bulk crystal in our DFT code, 2 runs (10 to 12 atoms): 11 to 14 s each on 16 vCPUs (Intel Xeon).", "r²SCAN+rVV10 relaxation of a slab in our DFT code, 3 runs (90 to 186 atoms): 83 to 734 s each on 16 vCPUs (AMD EPYC, Intel Xeon).", "r²SCAN+rVV10 single point of a slab in our DFT code, 3 runs (90 to 186 atoms): 44 to 494 s each on 16 vCPUs (AMD EPYC)."]}